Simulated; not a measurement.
{"property": "the binding of an adsorbed atom to a step, and its effect on the step's energy", "crystal": "hcp Ru", "terrace": "(0001)", "step": "the A step (close-packed, with a square microfacet)", "guest": "Br", "series": ["Adsorbed atoms at the A step (close-packed, with a square microfacet) on Ru(0001), by the guest", "Br adsorbed at steps, by the surface and its step"], "method": "Plane-wave PAW DFT in VASP 6.6.1, in r²SCAN+rVV10, PBEsol and RPBE, with the datasets Br and Ru (made for PBE), a cutoff of 400 eV and 0.3 eV of first-order Methfessel–Paxton smearing, from which the energies are extrapolated to none. In rVV10, b is 11.95. PBEsol relaxed the atoms, keeping their symmetry, until no force passed 0.019 eV/Å, with rough real-space projectors and 5 k-points in the whole zone. Each method's energy is a single point on that structure, stretched to the method's own bulk lattice, on 9 k-points in PBEsol and as dense a mesh in the others. The runs have no spin. There is no spin–orbit, zero-point or thermal term. No reconstruction was tried, though some real faces and edges have one. The slab is a (01-19) vicinal face of 138 atoms, about 5 layers thick with its lowest 69 atoms held, whose terraces are 10.5 Å wide on average, between A and B steps in turn. It has one guest in each 8.1 Å along the steps. All sites share that cell and k-mesh, and the single points have a dipole correction.", "definitions": "The guest was relaxed from 4 hollow, bridge and top sites in the terrace's middle, and from 6 at the step: the hollows beside its edge or its foot, which is the lower terrace's first bare row, and the edge's bridges and tops. Of those starts, 2 were stopped after at most 15 steps, while still moving and over 0.5 eV above the lowest at the same place. Starts that ended alike are listed once, and one that slid to a repeat of a terrace's site nearer to a step is left out, though it can lie lower. Up to three sites at each place, within 0.15 eV of its lowest, then had each method's single point. No vibrations were calculated, so some sites may be saddles. Sites under the surface, at kinks or in place of a host's atom weren't tried, and may lie lower. The binding is the lowest energy in the terrace's middle less the lowest at the step, so a positive one means that the guest gathers at steps. The ratio of occupancies is the Boltzmann factor of that alone, for dilute guests in equilibrium. The change in the step's energy is for moving one guest from the terraces to each 8.1 Å of step. Distances are PBEsol's, with the edge and the terrace's plane taken at the unrelaxed sites, and neighbours' coordinates are along the step, across it towards the lower terrace, and up from the terrace. A change in the work function is from the clean slab's, is converged only to about 0.04 eV, and is left out where a run's density hadn't settled enough for that.", "known_errors": "This method missed our check against 30 observations of whether a guest gathers at steps, which asked it to beat always guessing steps. The sign of r²SCAN+rVV10's binding was right in 27 of the 29 that it was run on, and PBEsol's and RPBE's in 28 of 30, exactly as many as by that guess. Every wrong sign was that of a binding within about 0.06 eV of zero, and r²SCAN+rVV10's for Fe in Pt compared unlike magnetic states. The test is weak: only two of the observed guests stay on terraces, several were seen as rows and not as single atoms, and it doesn't test the binding's size. Those counts are for our usual k-mesh. On a denser one, r²SCAN+rVV10's binding of S on Cu(100) goes from just under zero to 0.02 eV, which makes that sign wrong too. The cell's size is the largest numerical error that we found. In PBEsol tests of guests on Cu, Mo and Ru, terraces about 1.5 times as wide moved the binding by 0.01 to 0.12 eV, which is 5 to 40% of those over 0.1 eV. From five to seven layers, that of Cu in Mo ranged from 0.30 to 0.35 eV. From five to eight, that of In in Cu fell from 0.13 to 0.09 eV, though on a denser k-mesh only from 0.11 to 0.10. Denser meshes moved four guests' bindings by at most 0.02 eV (17%), but that of S on a thinner slab of Cu(100) from 0.03 to 0.06 eV. For 40 guests on Cu and Ag that we chose for their sensitivity to the mesh, one 1.4 times as dense each way as our usual one moved the bindings by a median of 0.03 eV and by at most 0.05 eV, and those over 0.1 eV by 4 to 30%. On Al, a mesh 1.7 times as dense each way as our usual one moved them by up to 0.05 eV, which took that of Ag from 0.25 to 0.20 eV (20%). Relaxing in each method moved those of In and O on Cu, which have no spin, by under 0.01 eV (5%). In r²SCAN+rVV10 it lowered that of Mo in Cu, whose moment differs between methods, by 0.03 eV (19%). Randomly moved starts found no lower site in four cases.", "binding_to_the_step_eV": {"r²SCAN+rVV10": 0.2, "PBEsol": 0.16, "RPBE": 0.29}, "agreement": "The methods agree on its sign, and their range is 62% of their mean.", "lowest_at_the_step": {"r²SCAN+rVV10": "site 3", "PBEsol": "site 3", "RPBE": "site 3"}, "check_of_the_k_mesh": "On the relaxations' mesh, which is about 1.5 times as coarse each way, PBEsol's binding changes by +17 meV (11%), and its energies relative to the terrace by up to 17 meV. The values' own mesh usually errs by much less.", "log10_of_the_ratio_of_the_best_step_site's_occupancy_to_the_best_terrace_site's": {"25 °C": {"r²SCAN+rVV10": 3.4, "PBEsol": 2.7, "RPBE": 4.9}, "200 °C": {"r²SCAN+rVV10": 2.2, "PBEsol": 1.7, "RPBE": 3.1}, "400 °C": {"r²SCAN+rVV10": 1.5, "PBEsol": 1.2, "RPBE": 2.2}}, "change_in_the_step's_energy_at_this_coverage_meV_per_ang": {"r²SCAN+rVV10": -25, "PBEsol": -19, "RPBE": -36}, "clean_A_and_B_steps_mean_energy_from_thicker_slabs_meV_per_ang": {"r²SCAN+rVV10": 229, "PBEsol": 230, "RPBE": 187}, "sites": [{"site": 1, "place": "on the terrace, in an fcc hollow", "nearest_atoms": "3 Ru of the terrace at 2.55 to 2.57 Å", "above_the_terrace's_plane_ang": 1.98, "energy_relative_to_the_lowest_on_the_terrace_eV": {"r²SCAN+rVV10": 0.0, "PBEsol": 0.0, "RPBE": 0.0}, "neighbours_from_the_guest_ang": ["Ru -1.36 0.75 -2.03", "Ru 1.36 0.75 -2.03", "Ru 0.00 -1.58 -2.03"]}, {"site": 2, "place": "on the terrace, in an hcp hollow", "nearest_atoms": "3 Ru of the terrace at 2.54 to 2.58 Å", "above_the_terrace's_plane_ang": 1.97, "energy_relative_to_the_lowest_on_the_terrace_eV": {"r²SCAN+rVV10": 0.07, "PBEsol": 0.08, "RPBE": 0.08}}, {"site": 3, "place": "at the step", "nearest_atoms": "2 Ru of the edge at 2.48 Å", "beyond_the_edge_ang": 0.96, "above_the_edge_ang": 1.72, "energy_relative_to_the_lowest_on_the_terrace_eV": {"r²SCAN+rVV10": -0.2, "PBEsol": -0.16, "RPBE": -0.29}, "neighbours_from_the_guest_ang": ["Ru -1.34 -1.09 -1.79", "Ru 1.34 -1.09 -1.79"]}, {"site": 4, "place": "at the step, in an hcp hollow", "nearest_atoms": "2 Ru of the edge at 2.54 Å and 1 Ru of the terrace at 2.62 Å", "beyond_the_edge_ang": -0.61, "above_the_edge_ang": 1.94, "energy_relative_to_the_lowest_on_the_terrace_eV": {"r²SCAN+rVV10": -0.06, "PBEsol": -0.06, "RPBE": -0.09}}, {"site": 5, "place": "at the step, in an fcc hollow", "nearest_atoms": "1 Ru of the edge at 2.55 Å and 2 Ru of the terrace at 2.59 Å", "beyond_the_edge_ang": -1.43, "above_the_edge_ang": 1.95, "energy_above_this_place's_lowest_in_the_relaxations_eV": {"PBEsol": 0.2}}, {"site": 6, "place": "at the step", "nearest_atoms": "2 Ru of the edge at 2.54 Å and 2 Ru of the foot at 2.89 Å", "beyond_the_edge_ang": 1.92, "above_the_edge_ang": 0.4, "energy_above_this_place's_lowest_in_the_relaxations_eV": {"PBEsol": 0.2}}, {"site": 7, "place": "at the step, in an fcc hollow", "nearest_atoms": "1 Ru of the foot at 2.55 Å and 2 Ru of the terrace at 2.59 Å", "beyond_the_edge_ang": 3.11, "above_the_edge_ang": -0.1, "energy_above_this_place's_lowest_in_the_relaxations_eV": {"PBEsol": 0.33}}], "clean_slab_in_PBEsol": {"work_function_eV": 4.86, "atom_of_the_terrace": {"neighbours_within_3.1_ang": 9, "filled_d_states'_centre_relative_to_the_Fermi_level_eV": -2.71}, "atom_of_the_foot": {"neighbours_within_3.1_ang": 10, "filled_d_states'_centre_relative_to_the_Fermi_level_eV": -2.84}, "atom_of_the_edge": {"neighbours_within_3.1_ang": 7, "filled_d_states'_centre_relative_to_the_Fermi_level_eV": -2.55}}, "bulk_lattices_ang": {"r²SCAN+rVV10": {"a": 2.701, "c": 4.253}, "PBEsol": {"a": 2.687, "c": 4.235}, "RPBE": {"a": 2.728, "c": 4.299}}, "run_times": ["r²SCAN+rVV10 fit of a bulk lattice, in VASP (2 atoms): 517 s on 16 vCPUs (AMD EPYC).", "PBEsol fit of a bulk lattice, in VASP (2 atoms): 189 s on 16 vCPUs (AMD EPYC).", "RPBE fit of a bulk lattice, in VASP (2 atoms): 158 s on 16 vCPUs (AMD EPYC).", "PBEsol relaxation of a slab, in VASP, 14 runs (46 to 139 atoms): 730 to 7,101 s each on 32 vCPUs (AMD EPYC, Intel Xeon).", "PBEsol relaxation of a slab, in VASP, which ended unfinished, 8 runs (139 atoms): 2,752 to 7,271 s each on 32 vCPUs (AMD EPYC).", "PBEsol single point of a slab, in VASP, 7 runs (138 to 139 atoms): 1,561 to 4,052 s each on 32 vCPUs (AMD EPYC, Intel Xeon).", "r²SCAN+rVV10 single point of a slab, in VASP, 5 runs (139 atoms): 2,663 to 22,566 s each on 32 vCPUs (AMD EPYC, Intel Xeon).", "RPBE single point of a slab, in VASP, 5 runs (139 atoms): 1,906 to 3,231 s each on 32 vCPUs (Intel Xeon)."]}